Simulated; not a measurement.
{"series": "Wet etching by HF with H₃O⁺, with 3 further water molecules: Si(OH)₃ bound to N", "what_changes": "the group that leaves", "about": "These values are gathered from the members' own records, and the series may have further members that aren't given here. A pair of members is compared in the methods that have both. The methods disagree on it if two put it in opposite orders, each by more than any stated margin, and it's otherwise too close to tell if one is within that margin. Signs are counted likewise. A percentage is null where the mean size is within the margin. Agreement between methods doesn't show that they're right.", "quantities": [{"quantity": "the free-energy barrier at 25 °C, in kJ/mol, as the largest rise from the separate reactants, their complex or an intermediate", "methods_and_checks": ["Each cluster is a free molecule, whose name gives the bond that breaks after a dash, or as atoms 1 and 2 of its SMILES, and one step's rate isn't a film's etch rate. The functionals' values are def2-TZVPD single points by PySCF 2.15.1, in SMD water unless another continuum is named, on B3LYP-D4's structures, which a learned potential proposed, and with B3LYP-D4's vibrations. Any CCSD(T) is Psi4 1.11's DLPNO, with MP2's correction to the basis limit and ωB97M-V's solvation. The separate reactants are the cluster alone, and the etchant with its waters, each at 1 mol/L but for water, which is pure. Every method's barrier is along the path whose top is the lowest found by ωB97M-V, though it may start from a minimum beside that path, and every method's highest free energy is on that same path, which needn't be the lowest by the other methods. These calculations missed their check against measurements. ωB97M-V's barriers are 13 kJ/mol (17%) off on average for molecules in water, and order 49 of 53 clearly different pairs rightly, but its differences are about as far off as the measured ones are large. Against films' etch rates it's 27 kJ/mol (30%) off for Si, Ge and their compounds, and 44 (54%) too low for metals' oxides. It orders only 24 of 35 clear pairs of films rightly, and wrongly makes nitride faster than silica in dilute HF, and Ge slower than Si in H₂O₂.", "The etchant's parts start together, and the cost of bringing them together from a dilute bath is left out."], "members": [{"member": "Si(OH)₃–NH₂", "note": "Associative. Its zero leaves out the coming together of HF and H₃O⁺ from a dilute bath, whose free energy is +21 kJ/mol by ωB97M-V at 1 mol/L, from three waters round each.", "ωB97M-V": 24.6, "PBE0-D3(BJ)": 27.7, "r²SCAN-D4": 26.9, "LC-ωPBE-D3(BJ)": 32.4, "CCSD(T)": 24.0, "ωB97M-V in C-PCM": 25.7}, {"member": "Si(OH)₃–NHSiH₃", "note": "Associative. Its zero leaves out the coming together of HF and H₃O⁺ from a dilute bath, whose free energy is +21 kJ/mol by ωB97M-V at 1 mol/L, from three waters round each.", "ωB97M-V": 27.5, "PBE0-D3(BJ)": 31.7, "r²SCAN-D4": 27.3, "LC-ωPBE-D3(BJ)": 32.5, "CCSD(T)": 32.3, "ωB97M-V in C-PCM": 23.2}, {"member": "Si(OH)₃–N(SiH₃)₂", "note": "Associative. Its zero leaves out the coming together of HF and H₃O⁺ from a dilute bath, whose free energy is +21 kJ/mol by ωB97M-V at 1 mol/L, from three waters round each.", "ωB97M-V": 53.2, "PBE0-D3(BJ)": 60.2, "r²SCAN-D4": 56.9, "LC-ωPBE-D3(BJ)": 57.3, "CCSD(T)": 59.2, "ωB97M-V in C-PCM": 46.1}, {"member": "Si(OH)₃–NHSi(NH₂)₃", "note": "Associative. Its zero leaves out the coming together of HF and H₃O⁺ from a dilute bath, whose free energy is +21 kJ/mol by ωB97M-V at 1 mol/L, from three waters round each.", "ωB97M-V": 34.8, "PBE0-D3(BJ)": 42.1, "r²SCAN-D4": 32.7, "LC-ωPBE-D3(BJ)": 37.4, "ωB97M-V in C-PCM": 33.7}, {"member": "Si(OH)₃–NHSi(OH)₃", "note": "Associative. Its zero leaves out the coming together of HF and H₃O⁺ from a dilute bath, whose free energy is +21 kJ/mol by ωB97M-V at 1 mol/L, from three waters round each.", "ωB97M-V": 23.6, "PBE0-D3(BJ)": 24.1, "r²SCAN-D4": 20.2, "LC-ωPBE-D3(BJ)": 31.2, "ωB97M-V in C-PCM": 17.2}, {"member": "Si(OH)₃–NHSiF₃", "note": "Associative. Its zero leaves out the coming together of HF and H₃O⁺ from a dilute bath, whose free energy is +21 kJ/mol by ωB97M-V at 1 mol/L, from three waters round each.", "ωB97M-V": 52.9, "PBE0-D3(BJ)": 56.5, "r²SCAN-D4": 50.0, "LC-ωPBE-D3(BJ)": 57.6, "ωB97M-V in C-PCM": 64.6}, {"member": "Si(OH)₃–NHSi(CH₃)₃", "note": "Associative. Its zero leaves out the coming together of HF and H₃O⁺ from a dilute bath, whose free energy is +21 kJ/mol by ωB97M-V at 1 mol/L, from three waters round each.", "ωB97M-V": 30.6, "PBE0-D3(BJ)": 33.7, "r²SCAN-D4": 28.7, "LC-ωPBE-D3(BJ)": 40.3, "ωB97M-V in C-PCM": 29.2}, {"member": "Si(OH)₃–NHCH₃", "note": "Associative. Its zero leaves out the coming together of HF and H₃O⁺ from a dilute bath, whose free energy is +21 kJ/mol by ωB97M-V at 1 mol/L, from three waters round each.", "ωB97M-V": 36.2, "PBE0-D3(BJ)": 38.5, "r²SCAN-D4": 36.9, "LC-ωPBE-D3(BJ)": 44.9, "ωB97M-V in C-PCM": 30.4}, {"member": "Si(OH)₃–N(CH₃)₂", "note": "Associative. Its zero leaves out the coming together of HF and H₃O⁺ from a dilute bath, whose free energy is +21 kJ/mol by ωB97M-V at 1 mol/L, from three waters round each.", "ωB97M-V": 32.5, "PBE0-D3(BJ)": 32.6, "r²SCAN-D4": 31.0, "LC-ωPBE-D3(BJ)": 40.7, "ωB97M-V in C-PCM": 38.8}, {"member": "Si(OH)₃–N(CH₃)SiH₃", "note": "Associative. Its zero leaves out the coming together of HF and H₃O⁺ from a dilute bath, whose free energy is +21 kJ/mol by ωB97M-V at 1 mol/L, from three waters round each.", "ωB97M-V": 22.6, "PBE0-D3(BJ)": 25.4, "r²SCAN-D4": 21.2, "LC-ωPBE-D3(BJ)": 32.1, "ωB97M-V in C-PCM": 31.9}, {"member": "Si(OH)₃–NHBH₂", "note": "Associative. Its zero leaves out the coming together of HF and H₃O⁺ from a dilute bath, whose free energy is +21 kJ/mol by ωB97M-V at 1 mol/L, from three waters round each.", "ωB97M-V": 61.6, "PBE0-D3(BJ)": 64.4, "r²SCAN-D4": 57.6, "LC-ωPBE-D3(BJ)": 66.5, "ωB97M-V in C-PCM": 71.8}], "agreement": {"margin": 4.0, "all methods": {"on_each_member's_sign": {"agree": 11, "disagree": 0}, "on_each_pair's_order": {"agree": 35, "disagree": 5, "too_close_to_tell": 15}}, "PBE0-D3(BJ) against ωB97M-V": {"on_each_member's_sign": {"agree": 11, "disagree": 0}, "on_each_pair's_order": {"agree": 43, "disagree": 0, "too_close_to_tell": 12}, "mean_difference": 3.35, "mean_absolute_difference_as_percent_of_the_mean_size": 9.2, "mean_absolute_difference_in_changes_between_members_as_percent_of_their_mean_size": 16.6}, "r²SCAN-D4 against ωB97M-V": {"on_each_member's_sign": {"agree": 11, "disagree": 0}, "on_each_pair's_order": {"agree": 40, "disagree": 0, "too_close_to_tell": 15}, "mean_difference": -0.973, "mean_absolute_difference_as_percent_of_the_mean_size": 6.0, "mean_absolute_difference_in_changes_between_members_as_percent_of_their_mean_size": 18.2}, "LC-ωPBE-D3(BJ) against ωB97M-V": {"on_each_member's_sign": {"agree": 11, "disagree": 0}, "on_each_pair's_order": {"agree": 42, "disagree": 0, "too_close_to_tell": 13}, "mean_difference": 6.62, "mean_absolute_difference_as_percent_of_the_mean_size": 18.2, "mean_absolute_difference_in_changes_between_members_as_percent_of_their_mean_size": 18.7}, "ωB97M-V in C-PCM against ωB97M-V": {"on_each_member's_sign": {"agree": 11, "disagree": 0}, "on_each_pair's_order": {"agree": 38, "disagree": 1, "too_close_to_tell": 16}, "mean_difference": 1.14, "mean_absolute_difference_as_percent_of_the_mean_size": 16.2, "mean_absolute_difference_in_changes_between_members_as_percent_of_their_mean_size": 54.6}, "CCSD(T) against ωB97M-V": {"on_each_member's_sign": {"agree": 3, "disagree": 0}, "on_each_pair's_order": {"agree": 2, "disagree": 0, "too_close_to_tell": 1}, "mean_difference": 3.4, "mean_absolute_difference_as_percent_of_the_mean_size": 10.8, "mean_absolute_difference_in_changes_between_members_as_percent_of_their_mean_size": 23.1}}}, {"quantity": "the path's highest free energy above the separate reactants at 25 °C, in kJ/mol", "methods_and_checks": ["Each cluster is a free molecule, whose name gives the bond that breaks after a dash, or as atoms 1 and 2 of its SMILES, and one step's rate isn't a film's etch rate. The functionals' values are def2-TZVPD single points by PySCF 2.15.1, in SMD water unless another continuum is named, on B3LYP-D4's structures, which a learned potential proposed, and with B3LYP-D4's vibrations. Any CCSD(T) is Psi4 1.11's DLPNO, with MP2's correction to the basis limit and ωB97M-V's solvation. The separate reactants are the cluster alone, and the etchant with its waters, each at 1 mol/L but for water, which is pure. Every method's barrier is along the path whose top is the lowest found by ωB97M-V, though it may start from a minimum beside that path, and every method's highest free energy is on that same path, which needn't be the lowest by the other methods. These calculations missed their check against measurements. ωB97M-V's barriers are 13 kJ/mol (17%) off on average for molecules in water, and order 49 of 53 clearly different pairs rightly, but its differences are about as far off as the measured ones are large. Against films' etch rates it's 27 kJ/mol (30%) off for Si, Ge and their compounds, and 44 (54%) too low for metals' oxides. It orders only 24 of 35 clear pairs of films rightly, and wrongly makes nitride faster than silica in dilute HF, and Ge slower than Si in H₂O₂.", "The etchant's parts start together, and the cost of bringing them together from a dilute bath is left out."], "members": [{"member": "Si(OH)₃–NH₂", "ωB97M-V": -11.2, "PBE0-D3(BJ)": -8.2, "r²SCAN-D4": -14.3, "LC-ωPBE-D3(BJ)": -7.5, "CCSD(T)": -8.8, "ωB97M-V in C-PCM": -20.9}, {"member": "Si(OH)₃–NHSiH₃", "ωB97M-V": 27.5, "PBE0-D3(BJ)": 31.7, "r²SCAN-D4": 27.3, "LC-ωPBE-D3(BJ)": 32.5, "CCSD(T)": 32.3, "ωB97M-V in C-PCM": 21.6}, {"member": "Si(OH)₃–N(SiH₃)₂", "ωB97M-V": 53.2, "PBE0-D3(BJ)": 60.2, "r²SCAN-D4": 56.9, "LC-ωPBE-D3(BJ)": 57.3, "CCSD(T)": 59.2, "ωB97M-V in C-PCM": 46.1}, {"member": "Si(OH)₃–NHSi(NH₂)₃", "ωB97M-V": -9.1, "PBE0-D3(BJ)": -6.5, "r²SCAN-D4": -14.0, "LC-ωPBE-D3(BJ)": -9.8, "ωB97M-V in C-PCM": -14.8}, {"member": "Si(OH)₃–NHSi(OH)₃", "ωB97M-V": 18.6, "PBE0-D3(BJ)": 22.9, "r²SCAN-D4": 15.6, "LC-ωPBE-D3(BJ)": 24.0, "ωB97M-V in C-PCM": 12.7}, {"member": "Si(OH)₃–NHSiF₃", "ωB97M-V": 52.9, "PBE0-D3(BJ)": 56.5, "r²SCAN-D4": 50.0, "LC-ωPBE-D3(BJ)": 57.6, "ωB97M-V in C-PCM": 64.6}, {"member": "Si(OH)₃–NHSi(CH₃)₃", "ωB97M-V": 7.9, "PBE0-D3(BJ)": 11.4, "r²SCAN-D4": 8.2, "LC-ωPBE-D3(BJ)": 10.5, "ωB97M-V in C-PCM": 2.3}, {"member": "Si(OH)₃–NHCH₃", "ωB97M-V": -22.0, "PBE0-D3(BJ)": -15.5, "r²SCAN-D4": -22.9, "LC-ωPBE-D3(BJ)": -16.5, "ωB97M-V in C-PCM": -29.6}, {"member": "Si(OH)₃–N(CH₃)₂", "ωB97M-V": -23.4, "PBE0-D3(BJ)": -13.1, "r²SCAN-D4": -23.1, "LC-ωPBE-D3(BJ)": -15.8, "ωB97M-V in C-PCM": -26.0}, {"member": "Si(OH)₃–N(CH₃)SiH₃", "ωB97M-V": 11.0, "PBE0-D3(BJ)": 20.0, "r²SCAN-D4": 14.3, "LC-ωPBE-D3(BJ)": 16.7, "ωB97M-V in C-PCM": 4.8}, {"member": "Si(OH)₃–NHBH₂", "ωB97M-V": 61.6, "PBE0-D3(BJ)": 64.4, "r²SCAN-D4": 57.6, "LC-ωPBE-D3(BJ)": 66.5, "ωB97M-V in C-PCM": 71.8}], "agreement": {"margin": 4.0, "all methods": {"on_each_member's_sign": {"agree": 10, "disagree": 0, "too_close_to_tell": 1}, "on_each_pair's_order": {"agree": 49, "disagree": 1, "too_close_to_tell": 5}}, "PBE0-D3(BJ) against ωB97M-V": {"on_each_member's_sign": {"agree": 11, "disagree": 0}, "on_each_pair's_order": {"agree": 50, "disagree": 0, "too_close_to_tell": 5}, "mean_difference": 5.16, "mean_absolute_difference_as_percent_of_the_mean_size": 19.0, "mean_absolute_difference_in_changes_between_members_as_percent_of_their_mean_size": 8.2}, "r²SCAN-D4 against ωB97M-V": {"on_each_member's_sign": {"agree": 11, "disagree": 0}, "on_each_pair's_order": {"agree": 49, "disagree": 0, "too_close_to_tell": 6}, "mean_difference": -1.04, "mean_absolute_difference_as_percent_of_the_mean_size": 8.9, "mean_absolute_difference_in_changes_between_members_as_percent_of_their_mean_size": 9.2}, "LC-ωPBE-D3(BJ) against ωB97M-V": {"on_each_member's_sign": {"agree": 11, "disagree": 0}, "on_each_pair's_order": {"agree": 51, "disagree": 0, "too_close_to_tell": 4}, "mean_difference": 4.41, "mean_absolute_difference_as_percent_of_the_mean_size": 16.7, "mean_absolute_difference_in_changes_between_members_as_percent_of_their_mean_size": 6.2}, "ωB97M-V in C-PCM against ωB97M-V": {"on_each_member's_sign": {"agree": 10, "disagree": 0, "too_close_to_tell": 1}, "on_each_pair's_order": {"agree": 51, "disagree": 0, "too_close_to_tell": 4}, "mean_difference": -3.13, "mean_absolute_difference_as_percent_of_the_mean_size": 26.2, "mean_absolute_difference_in_changes_between_members_as_percent_of_their_mean_size": 19.3}, "CCSD(T) against ωB97M-V": {"on_each_member's_sign": {"agree": 3, "disagree": 0}, "on_each_pair's_order": {"agree": 3, "disagree": 0}, "mean_difference": 4.4, "mean_absolute_difference_as_percent_of_the_mean_size": 14.4, "mean_absolute_difference_in_changes_between_members_as_percent_of_their_mean_size": 5.6}}}]}